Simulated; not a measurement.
{"reaction": "Ru(EtCp)(dmpd) + AlH3 → RuH(EtCp) + AlH2(dmpd)", "what": "Exchange of ligands in the gas: dmpd on Ru changes places with H on the Al of AlH3.", "abbreviations": {"dmpd": "2,4-dimethylpentadienyl, C7H11", "EtCp": "ethylcyclopentadienyl, C7H9"}, "about": "One reaction of two uncharged molecules in the gas. The first is a precursor for atomic layer or chemical vapour deposition, a fragment of one or the product of its earlier exchanges, and the other a co-reactant, etchant, by-product or radical that it may meet. Such reactions run where doses overlap, and are only analogues of those on a surface. The reaction was listed by rule, so the same pair may react faster in another way, and its molecules may never have been made. Each is taken as a monomer, though some, such as BH3 and many of Al's, dimerise. Formulas show which atoms are joined, and no multiple bonds.", "method": {"program": "PySCF 2.15.1, in Gaussian basis sets with density fitting. Elements beyond Kr have scalar-relativistic core potentials, and lighter ones no relativity.", "search": "The learned potential OrbMol-v2 searched each molecule's shapes, conformers and spins. It sought the path from random guesses with the bonds half made, and by drawing the free molecules together, and followed each saddle down on both sides. Isomers of one complex are taken to interconvert freely.", "structures": "The lowest few forms of each molecule and the lowest path's saddles were relaxed in ωB97X-D3(BJ), in def2-TZVP with def2-SVP on C and H. So were that path's intermediates, and the reactants' complex and the deepest one where the potential binds them by over 34 kJ/mol, in one whole spin. That functional also gave the harmonic vibrations (by finite differences), the dipoles, the Mayer bond orders and the Hirshfeld charges, whose free atoms are spherical, spin-restricted Hartree–Fock ones.", "energies": "Single points on those structures in def2-TZVPD, with no counterpoise correction. ωB97M-V is the main method, and each molecule has the spin that is lowest in it. Open shells are unrestricted, and so is a singlet saddle, pair's complex or molecule with a partly filled d shell, where ωB97X-D3(BJ) finds that lower. Those states were tested for stability only in that functional, from which the others start. The d⁰ molecules of Cr, Ru and Os were tested too, unless a doubt says otherwise, but are taken as open shells only where all four functionals prefer that by 8 kJ/mol or more, since exact exchange favours it. Other singlet molecules are restricted and untested. r²SCAN has no exact exchange, and usually puts barriers too low. Spin–orbit coupling is left out, but for the levels of free O, OH and halogen atoms, which are from separate first-order PBE0 runs in our DFT code.", "thermal_terms": "Ideal gases at 1 bar, of rigid rotors with unscaled harmonic vibrations, each in one conformer. The entropy of modes under about 100 cm⁻¹ is damped by Grimme's formula. All the methods share these terms.", "rates": "Transition-state theory from the free reactants over each saddle, with Eckart's tunnelling. That is in series with their meeting, as hard spheres 5 Å across, and with the products' parting, by detailed balance with such a meeting (or for a single product, with its falling apart at kT/h). They're forward rates, in the limit of high pressure, with any complex in a steady state. An error of 10 kJ/mol changes one eightfold at 300 °C. The shared entropies' error can be tenfold too, and isn't in the spread."}, "known_errors": ["Against measurements on small molecules, ωB97M-V missed three of our five marks. Its reaction enthalpies are off by 7 kJ/mol on average (8%) in 27 cases with no transition metal, which passed, and by 20 (24%) in 14 with one, which missed. Its 16 rates of abstraction are off threefold on average, which passed. Its 12 other rates are off twentyfold, and their changes between like cases by 106%, which missed. The worst are its only two of transition metals: Ti(NMe2)4 with NH3 is ten million times too slow, for no known reason, and Fe(CO)4 with H2, which changes spin, 20,000 times too fast. Its 20 activation energies are off by 7 kJ/mol (42%), which missed. In that order CCSD(T), which lacks that Ti case, is off by 6%, 16%, elevenfold, eightfold and 21%. Four more cases have no calculated rate. Nearly all the rates are of silanes and germanes, and none is of Mo, W, Ru, Rh or Ir, nor of an exchange between centres, a silylation, an addition to an oxo or a transfer of O.", "In 47 random cases with a rate, most of them small, a separate search from other random starts gave one over ten times higher in 1 (2%), by 300,000 times, and over ten times lower in 2.", "DFT refines only the potential's lowest saddle for a stage, unless that fails. "], "molecules": {"Ru(EtCp)(dmpd)": {"spin": "singlet", "reacting_bonds": ["Ru–C 2.13 Å, order 0.51; summed over that group's 5 donor atoms, 2.96"], "charges_e": ["Ru +0.34"], "dipole_D": 1.03, "symmetry_number": 1}, "AlH3": {"spin": "singlet", "reacting_bonds": ["Al–H 1.59 Å, order 0.95"], "charges_e": ["Al +0.49"], "dipole_D": 0.0, "symmetry_number": 6}, "RuH(EtCp)": {"spin": "singlet", "reacting_bonds": ["Ru–H 1.66 Å, order 0.91"], "charges_e": ["Ru +0.29"], "dipole_D": 2.0, "symmetry_number": 1}, "AlH2(dmpd)": {"spin": "singlet", "reacting_bonds": ["Al–C 2.00 Å, order 0.90; summed over that group's 5 donor atoms, 1.53"], "charges_e": ["Al +0.34"], "dipole_D": 3.09, "symmetry_number": 1}}, "reaction_enthalpy_at_298_K_kJ_mol": {"ωB97M-V": 223.1, "PW6B95-D3(BJ)": 221.4, "PBE0-D3(BJ)": 224.5, "r²SCAN-D4": 226.2, "range": "4.8 kJ/mol, 2% of their mean size", "signs": "agree"}, "of_which_zero_point_kJ_mol": -3.0, "reaction_entropy_at_298_K_J_mol_K": 70.9, "ωB97M-V_reaction_free_energy_at_1_bar_kJ_mol": {"100 °C": 196.5, "200 °C": 189.3, "300 °C": 181.9, "400 °C": 174.6}, "paths": [{"whole_spin": "singlet", "tries": 116, "path": "The lowest found. A lower one may exist.", "stages": [{"saddle_between": "the reactants' complex and an intermediate with both the old and the new bonds, by descents on the potential, whose saddle is like this one", "imaginary_mode_cm-1": "420i", "enthalpy_over_the_free_reactants_at_298_K_kJ_mol": {"ωB97M-V": 14.3, "PW6B95-D3(BJ)": 2.0, "PBE0-D3(BJ)": 2.4, "r²SCAN-D4": -4.5, "range": "18.8 kJ/mol, of values near zero", "signs": "differ"}, "of_which_zero_point_kJ_mol": 8.0, "entropy_at_298_K_J_mol_K": -171.1, "parting": ["Ru–C 2.15 Å, order 0.49; summed over that group's 5 donor atoms, 2.40", "Al–H 1.62 Å, order 0.76"], "forming": ["Ru–H 2.41 Å, order 0.15", "Al–C 2.10 Å, order 0.67"], "other_bonds_between_the_two": ["Ru–Al 2.97 Å, order 0.22"], "charge_on_the_first_reactants_atoms_e": 0.37, "structure_Å": "Ru 0.00 0.00 0.00; C 0.29 -1.94 0.95; H 0.73 -2.78 0.40; H -0.68 -2.15 1.40; C 1.20 -1.00 1.50; C 2.69 -1.24 1.38; H 3.05 -1.71 2.31; H 3.26 -0.31 1.24; H 2.91 -1.93 0.56; C 0.79 0.29 1.98; H 1.60 1.01 2.13; C -0.53 0.82 1.96; C -1.75 0.01 2.06; H -2.56 0.60 2.51; H -1.62 -0.93 2.61; C -0.68 2.31 2.14; H -0.88 2.55 3.20; H -1.55 2.67 1.55; H 0.21 2.87 1.82; C -2.08 -0.82 -3.65; H -1.29 -0.99 -4.40; H -3.05 -0.83 -4.17; H -2.07 -1.67 -2.94; C -1.87 0.49 -2.91; H -2.70 0.68 -2.21; H -1.89 1.33 -3.63; C -0.58 0.60 -2.17; C -0.20 1.72 -1.34; H -0.81 2.60 -1.16; C 1.15 1.52 -0.91; H 1.76 2.21 -0.33; C 1.57 0.22 -1.39; H 2.55 -0.22 -1.25; C 0.50 -0.32 -2.18; H 0.50 -1.28 -2.69; Al -2.91 -0.49 0.38; H -1.97 -1.20 -0.72; H -3.56 0.89 -0.15; H -3.89 -1.57 1.04"}, {"no_saddle_in_DFT": "On the potential the free products can fall together into an intermediate with both the old and the new bonds with no barrier. ωB97X-D3(BJ) single points at 21 places on that approach, from +23 to -178 kJ/mol over those molecules in their lowest spins, rise by 8 kJ/mol, so there may be a barrier of up to about that, but a search from their top found no saddle of this reaction."}], "lowest_complexes_found": [{"what": "an intermediate with both the old and the new bonds", "enthalpy_over_the_free_reactants_at_298_K_kJ_mol": {"ωB97M-V": -118.6, "PW6B95-D3(BJ)": -113.1, "PBE0-D3(BJ)": -126.8, "r²SCAN-D4": -128.9, "range": "15.8 kJ/mol, 13% of their mean size", "signs": "agree"}, "entropy_at_298_K_J_mol_K": -165.9, "parting": ["Ru–C 2.17 Å, order 0.69; summed over that group's 5 donor atoms, 1.32", "Al–H 1.81 Å, order 0.43"], "forming": ["Ru–H 1.65 Å, order 0.50", "Al–C 1.97 Å, order 0.99; summed over that group's 5 donor atoms, 1.06"], "other_bonds_between_the_two": ["Ru–Al 2.41 Å, order 0.54", "Ru–H 1.65 Å, order 0.48"], "charge_on_the_first_reactants_atoms_e": -0.01}, {"what": "the reactants' complex", "enthalpy_over_the_free_reactants_at_298_K_kJ_mol": {"ωB97M-V": -83.5, "PW6B95-D3(BJ)": -91.1, "PBE0-D3(BJ)": -87.4, "r²SCAN-D4": -81.3, "range": "9.8 kJ/mol, 11% of their mean size", "signs": "agree"}, "entropy_at_298_K_J_mol_K": -162.9, "parting": ["Ru–C 2.15 Å, order 0.51; summed over that group's 5 donor atoms, 2.88", "Al–H 1.61 Å, order 0.92"], "forming": ["Ru–H 3.44 Å, order 0.04", "Al–C 2.72 Å, order 0.12; summed over that group's 5 donor atoms, 0.23"], "other_bonds_between_the_two": ["Ru–Al 2.75 Å, order 0.32"], "charge_on_the_first_reactants_atoms_e": 0.42}]}], "rates": {"°C": [100, 200, 300, 400], "log10_rate_constant_cm3_per_molecule_and_s": {"ωB97M-V": [-37.1, -30.4, -26.1, -23.0], "PW6B95-D3(BJ)": [-36.9, -30.3, -25.9, -22.9], "PBE0-D3(BJ)": [-37.3, -30.6, -26.2, -23.1], "r²SCAN-D4": [-37.5, -30.8, -26.4, -23.3], "range": [0.6, 0.5, 0.5, 0.4]}, "ωB97M-V_log10_chance_per_collision": [-27.7, -21.1, -16.8, -13.8], "ωB97M-V_limited_at_300_°C_by": "the products' parting, so this is only a ceiling, and the need to line up can make the real rate far lower", "ωB97M-V_tunnelling_factor_at_the_highest_saddle": [1.0, 1.0, 1.0, 1.0]}, "doubts": ["Some of these results are doubtful; see the notes after them."], "notes_on_the_results": {"doubts": ["A stage of the singlet path has no saddle in DFT, and its rate takes that stage to be no bottleneck."]}, "run_times": ["search over shapes, conformers and spins, with the learned potential OrbMol-v2 (35 atoms): 311 s on 16 vCPUs (AMD EPYC).", "ωB97X-D3(BJ) relaxations and vibrations, and single points in four functionals, in PySCF, 2 runs (18 to 35 atoms): 2,517 to 7,988 s each on 16 vCPUs (AMD EPYC).", "search over shapes, conformers and spins, with the learned potential OrbMol-v2, 3 runs (4 to 21 atoms): 13 to 103 s each on 4 vCPUs (AMD EPYC, Intel Xeon).", "ωB97X-D3(BJ) relaxations and vibrations, and single points in four functionals, in PySCF (4 atoms): 15 s on 4 vCPUs (AMD EPYC).", "ωB97X-D3(BJ) relaxations and vibrations, and single points in four functionals, in PySCF (21 atoms): 1,095 s on 8 vCPUs (AMD EPYC).", "search for a reaction's path, with the learned potential OrbMol-v2 (39 atoms): 3,413 s on 16 vCPUs (AMD EPYC).", "ωB97X-D3(BJ) saddle search and vibrations, and single points in four functionals, in PySCF (39 atoms): 8,139 s on 16 vCPUs (AMD EPYC).", "ωB97X-D3(BJ) single points along a path, and a saddle search from its top, in PySCF (39 atoms): 41,549 s on 16 vCPUs (AMD EPYC).", "ωB97X-D3(BJ) relaxation of a complex, its vibrations, and single points in four functionals, in PySCF, 2 runs (39 atoms): 8,469 to 8,479 s each on 16 vCPUs (AMD EPYC)."]}